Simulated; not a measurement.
{"property": "how strain changes a point defect's energies", "host": "3C-SiC", "formula": "SiC", "defect": "Ta on a site of Si", "symbol": "Ta_Si", "method": "Plane-wave PAW DFT, in a supercell of 256 sites with one k-point away from Γ, Gaussian smearing of 0.01 eV and no symmetry, at 0 K and without vibrations, dispersion or spin–orbit coupling. Each charge starts from its own lowest site, structure and spin, which a search of many sites, rebonded shapes and random moves had found in r²SCAN and HSE06, without strain. HSE06 relaxed the atoms to 0.005 eV/Å without strain, and to 0.01 at each strain of the series. DD-r²SCAN and r²SCAN each moved the atoms again, without strain. Each method has its own lattice and elastic constants, and its cutoff's middle is 390 eV in HSE06, 450 eV in DD-r²SCAN and 450 eV in r²SCAN. DD-r²SCAN is a dielectric-dependent global hybrid on r²SCAN, whose 15.3% of exact exchange is the inverse of r²SCAN's optical permittivity. G₀W₀ gives only the slope of the host's gap, on r²SCAN's orbitals and lattice and among 6×6×6 k-points. Each relaxed cell was searched for lower electronic states. A strained one starts from the unstrained structure and magnetic order, so another form may come lower under strain. Dipoles come from the stress less the perfect supercell's, averaged over the defect's own symmetry. Charged formation energies have Kumagai and Oba's correction, with r²SCAN's static permittivity and its slope in the strain. Their dipoles take the band edge's own slope, in place of the program's estimated offset.", "known_error": "Against measurements, and as a share of their mean size, HSE06 missed the volumes of 12 dopants in Si, Ge, GaAs and diamond by 20% on average, the pressure shifts of 16 levels in Si, Ge, GaAs and InP by 19%, and the traceless dipoles of 6 defects in Si and diamond by 26%, with every clear sign right. Most of those levels' shifts are largely the band's own. No other host was checked, and so no oxide or nitride.", "definitions": "Strain and stress are positive in tension. The conventional cell's a lies along x and its b in the plane of x and y, and tensors are listed as xx, yy, zz, yz, xz and xy. The elastic dipole is minus the formation energy's slope in the strain, with the atoms' chemical potentials fixed. The relaxation volume is that energy's slope in the pressure, where 1 Å³ is 6.24 meV/GPa. It's the crystal's change of volume at a fixed number of sites. An atom's listed neighbours are only its nearest, and may leave out bonds that are over about a tenth longer. A charged defect's values depend on where its electrons go, and have the Fermi level tied to the valence band's top unless they name the conduction band. Where a strain splits either edge, dipoles and slopes take its mean, while the series takes the highest valence state and the lowest conduction one. Under biaxial strain the crystal is a film on the named plane with a free face, and under uniaxial stress a bar along the named direction with free sides, both by linear elasticity.", "notes": [], "host_crystal": {"space_group": "F-43m", "a_b_c_Å": {"HSE06": [4.349, 4.349, 4.349], "DD-r²SCAN": [4.344, 4.344, 4.344], "r²SCAN": [4.357, 4.357, 4.357]}, "volume_per_atom_Å3": {"HSE06": 10.28, "DD-r²SCAN": 10.25, "r²SCAN": 10.34}, "bulk_modulus_GPa": {"HSE06": 232, "DD-r²SCAN": 235, "r²SCAN": 226}, "elastic_constants_in_HSE06_GPa": {"C11": 416, "C12": 140, "C44": 259}, "band_gap_eV": {"HSE06": 2.22, "DD-r²SCAN": 2.6, "r²SCAN": 1.72}, "gap_under_pressure_meV_per_GPa": {"HSE06": -2.6, "DD-r²SCAN": -1.9, "r²SCAN": -2.8, "G₀W₀": -0.7}, "dipole_to_add_per_unit_charge_for_the_conduction_band_in_HSE06_eV": [-0.6, -0.6, -0.6, 0.0, 0.0, 0.0]}, "states": [{"charge": 1, "net_spin_μB": 0, "structure_in_HSE06": {"point_group_within_0.04_Å": "-43m", "in_words": "One Ta has 4 C at 2.01 Å, and lies on a site of Si, which in the perfect crystal has 4 neighbours at a mean 1.88 Å.", "nearest_atoms_Å": ["Ta 0.00 0.00 0.00", "C 1.16 -1.16 -1.16", "C 1.16 1.16 1.16", "C -1.16 1.16 -1.16", "C -1.16 -1.16 1.16"]}, "Bader_charges_and_volumes_in_HSE06": "Ta +2.19 e and 11.5 Å³; the perfect host's C -2.86 e and 16.3 Å³; the perfect host's Si +2.86 e and 4.3 Å³", "elastic_dipole_eV": {"HSE06": [10.7, 10.7, 10.7, 0.0, 0.0, 0.0], "DD-r²SCAN": [10.8, 10.8, 10.8, 0.0, 0.0, 0.0], "r²SCAN": [10.5, 10.5, 10.5, 0.0, 0.0, 0.0]}, "relaxation_volume_Å3": {"HSE06": 7.4, "DD-r²SCAN": 7.4, "r²SCAN": 7.4}, "relaxation_volume_with_the_Fermi_level_at_the_conduction_band_Å3": {"HSE06": 6.9, "DD-r²SCAN": 7.1, "r²SCAN": 7.0}, "slopes_of_the_formation_energy": {"meV_per_%_of_biaxial_strain": {"(0 0 1)": {"HSE06": -141, "DD-r²SCAN": -145, "r²SCAN": -142}}, "meV_per_%_of_strain_under_uniaxial_stress": {"[1 1 0]": {"HSE06": -75, "DD-r²SCAN": -77, "r²SCAN": -75}}}}], "agreement_of_the_methods": "Each of the defect's volumes and slopes has 3 methods. Of the 4 that aren't close to zero, they agree on every sign, and their range is a median 2% of the largest size.", "series_in_HSE06": {"hydrostatic_pressure": {"volume_change_%": [-1.5, 0.0, 1.5], "pressure_GPa": [3.59, 0.0, -3.38], "band_gap_eV": [2.214, 2.224, 2.232], "charge_+1": {"change_in_formation_energy_meV": [163, 0, -157], "the_same_at_the_conduction_band_meV": [153, 0, -148], "mean_distance_from_Ta_to_its_4_nearest_C_Å": [2.005, 2.012, 2.019]}}, "biaxial_strain_on_(0 0 1)": {"strain_%": [-2.0, -1.0, 0.0, 1.0, 2.0], "stress_GPa": [-9.89, -4.78, 0.0, 4.47, 8.65], "volume_change_per_unit_strain": 1.33, "band_gap_eV": [2.02, 2.123, 2.224, 2.052, 1.89], "rise_of_the_valence_top_beyond_its_mean_slope_meV": [89, 42, 0, 77, 153], "what_spin–orbit_coupling_would_add_to_that_rise_meV": [-1, -1, 0, -5, -6], "charge_+1": {"change_in_formation_energy_meV": [358, 180, 0, -66, -141], "the_same_at_the_conduction_band_meV": [154, 79, 0, -238, -475], "mean_distance_from_Ta_to_its_4_nearest_C_Å": [2.0, 2.006, 2.012, 2.019, 2.025]}}, "uniaxial_stress_along_[1 1 0]": {"strain_%": [-1.0, 0.0, 1.0], "stress_GPa": [-5.02, 0.0, 4.76], "volume_change_per_unit_strain": 0.7, "band_gap_eV": [2.122, 2.224, 2.128], "rise_of_the_valence_top_beyond_its_mean_slope_meV": [70, 0, 40], "what_spin–orbit_coupling_would_add_to_that_rise_meV": [-6, 0, -4], "charge_+1": {"change_in_formation_energy_meV": [141, 0, -38], "the_same_at_the_conduction_band_meV": [39, 0, -134], "mean_distance_from_Ta_to_its_4_nearest_C_Å": [2.009, 2.012, 2.015]}}}, "run_times": ["HSE06 relaxation and search for lower states of the perfect supercell, in the DFT code (256 atoms): 32 s on one H200.", "HSE06 relaxation and search for lower states, in the DFT code (256 atoms): 31 s on one H100.", "HSE06 relaxations and searches for lower states under strain of the perfect supercell, in the DFT code, 2 runs (256 atoms): 46 to 71 s each on one H200.", "HSE06 relaxations and searches for lower states under strain of the perfect supercell, in the DFT code (256 atoms): 48 s on one H100.", "HSE06 relaxations and searches for lower states under strain, in the DFT code (256 atoms): 177 s on one H100.", "DD-r²SCAN relaxation and search for lower states of the perfect supercell, in the DFT code (256 atoms): 35 s on one H200.", "DD-r²SCAN relaxation and search for lower states, in the DFT code (256 atoms): 42 s on one H100.", "r²SCAN relaxation and search for lower states of the perfect supercell, in the DFT code (256 atoms): 128 s on 8 vCPUs (AMD EPYC).", "r²SCAN relaxation and search for lower states, in the DFT code (256 atoms): 282 s on 8 vCPUs (Intel Xeon)."]}